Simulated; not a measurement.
{"material": "amorphous Si₅₇Y₄₃ oxynitride with 29% N", "family": "silicate, aluminate and oxynitride glasses", "design": {"Al": 0, "Mg": 0, "Sr": 0, "La": 0, "Y": 43, "Sc": 0, "Ta": 0, "Ti": 0, "nitrogen": 29}, "nominal_atomic_percent": {"Si": 22.27, "Y": 16.8, "O": 43.25, "N": 17.67}, "method": "One small cell of this glass, which a learned potential quenched from the melt. r²SCAN in the DFT code relaxed the atoms without spin, in a cell whose volume the potential had set, and HSE06 was run on the result. A gap lies between a cell's highest filled and lowest empty levels at Γ, so tail and defect states count. The formation energy is from the elements' crystals and O₂ and N₂ molecules, with no correction. The quench is many orders of magnitude faster than any real melt's, and the glass has no hydrogen or pores, so a deposited film may be denser or lighter. This composition may crystallise, unmix or lose nitrogen when it is really melted.", "check_against_measurements": "None of these values has been checked against measurements.", "atoms_in_the_cell": {"N": 14, "O": 34, "Si": 17, "Y": 14}, "shows_crystalline_order": false, "formation_energy_ev_per_atom": -2.751, "r2scan_gap_ev": 3.894, "hse06_gap_ev": 4.789, "relaxation": {"converged": true, "steps": 8, "energy_change_ev": -0.168, "largest_force_left_ev_per_angstrom": 0.028}, "structure_from_the_learned_potential": {"cubic_cell_side_angstrom": 10.118, "positions_angstrom": {"N": [[7.236, 9.051, 5.004], [6.943, 4.941, 2.198], [6.637, 0.148, 9.774], [7.771, 6.243, 4.946], [2.76, 0.64, 7.588], [4.044, 4.403, 1.53], [8.878, 6.649, 0.62], [3.795, 2.297, 5.414], [5.73, 2.648, 0.884], [9.885, 4.313, 9.232], [7.122, 3.94, 6.539], [1.856, 8.276, 8.143], [5.304, 7.332, 3.868], [9.269, 8.956, 6.902]], "O": [[9.601, 0.26, 4.563], [3.973, 2.002, 2.89], [5.358, 0.695, 6.658], [5.497, 8.092, 8.813], [3.855, 9.426, 3.301], [8.103, 2.399, 9.881], [6.927, 2.275, 4.444], [3.39, 7.296, 1.741], [7.731, 7.548, 2.691], [1.685, 9.488, 5.673], [9.587, 5.641, 3.005], [7.762, 0.942, 1.929], [0.059, 2.956, 1.434], [5.691, 8.584, 1.456], [0.44, 9.868, 1.791], [1.526, 1.499, 3.947], [9.844, 7.929, 4.366], [9.292, 2.924, 5.273], [5.812, 5.28, 9.775], [0.503, 1.833, 9.142], [0.343, 5.667, 5.522], [1.472, 5.984, 0.243], [2.701, 6.726, 4.392], [8.145, 1.302, 6.84], [2.895, 2.085, 0.461], [4.664, 5.658, 5.767], [9.847, 9.068, 9.429], [3.927, 8.271, 6.237], [4.222, 2.849, 8.015], [2.315, 3.954, 3.874], [1.227, 3.415, 6.983], [3.2, 5.354, 8.076], [3.766, 9.429, 0.008], [9.877, 6.627, 8.266]], "Si": [[9.647, 2.85, 10.023], [4.082, 2.689, 1.378], [4.122, 7.09, 5.101], [0.129, 8.245, 8.072], [7.767, 2.529, 5.865], [5.367, 9.175, 10.037], [8.948, 9.075, 5.266], [10.021, 5.895, 9.793], [4.525, 8.151, 2.518], [2.644, 9.169, 6.932], [6.988, 1.538, 0.583], [8.22, 6.042, 2.014], [5.754, 4.453, 1.055], [9.412, 6.331, 4.503], [2.842, 2.42, 4.055], [4.005, 1.612, 6.968], [6.99, 7.583, 4.195]], "Y": [[1.545, 9.333, 3.57], [2.221, 5.52, 2.345], [8.611, 9.019, 1.075], [1.74, 0.149, 9.906], [2.192, 3.539, 8.989], [3.375, 7.077, 9.444], [9.296, 4.64, 7.056], [0.521, 1.296, 6.444], [9.424, 1.932, 3.164], [6.26, 4.593, 4.418], [5.408, 0.669, 4.423], [5.408, 4.651, 7.801], [7.014, 9.632, 7.532], [2.397, 4.862, 5.906]]}}, "structure_relaxed_by_dft": {"cubic_cell_side_angstrom": 10.118, "positions_angstrom": {"N": [[7.221, 9.085, 4.93], [7.037, 4.825, 2.253], [6.581, 0.106, 9.752], [7.779, 6.27, 4.967], [2.825, 0.652, 7.584], [4.122, 4.401, 1.55], [8.928, 6.62, 0.66], [3.863, 2.26, 5.393], [5.742, 2.578, 0.948], [9.829, 4.282, 9.207], [7.078, 3.915, 6.554], [1.807, 8.33, 8.143], [5.301, 7.309, 3.858], [9.224, 8.871, 6.84]], "O": [[9.569, 0.313, 4.546], [3.911, 1.982, 2.874], [5.431, 0.726, 6.666], [5.412, 8.003, 8.866], [3.849, 9.412, 3.309], [8.061, 2.323, 9.8], [6.994, 2.26, 4.439], [3.388, 7.293, 1.728], [7.716, 7.492, 2.675], [1.627, 9.52, 5.701], [9.607, 5.624, 3.047], [7.808, 0.903, 1.888], [10.103, 2.844, 1.367], [5.679, 8.576, 1.47], [0.545, 9.755, 1.709], [1.502, 1.567, 3.988], [9.808, 7.971, 4.28], [9.276, 2.992, 5.322], [6.009, 5.137, 9.804], [0.476, 1.816, 9.043], [0.335, 5.763, 5.57], [1.487, 5.863, 0.229], [2.709, 6.774, 4.394], [8.205, 1.325, 6.867], [2.884, 2.134, 0.441], [4.648, 5.698, 5.796], [9.736, 9.109, 9.366], [3.903, 8.303, 6.239], [4.226, 2.892, 8.004], [2.383, 3.996, 3.924], [1.238, 3.466, 6.963], [3.196, 5.388, 8.085], [3.728, 9.401, 0.049], [9.884, 6.625, 8.298]], "Si": [[9.597, 2.791, 9.95], [4.087, 2.679, 1.378], [4.131, 7.124, 5.113], [0.081, 8.248, 8.057], [7.765, 2.535, 5.891], [5.33, 9.131, 10.045], [8.93, 9.103, 5.213], [10.017, 5.847, 9.794], [4.517, 8.15, 2.521], [2.623, 9.213, 6.925], [6.982, 1.476, 0.563], [8.247, 5.995, 2.036], [5.845, 4.371, 1.091], [9.42, 6.371, 4.503], [2.857, 2.447, 4.078], [4.063, 1.633, 6.977], [6.983, 7.59, 4.177]], "Y": [[1.558, 9.409, 3.575], [2.31, 5.513, 2.348], [8.673, 8.965, 1.105], [1.731, 0.184, 9.894], [2.162, 3.6, 8.993], [3.284, 7.124, 9.438], [9.248, 4.678, 7.042], [0.517, 1.348, 6.442], [9.303, 2.03, 3.172], [6.253, 4.604, 4.467], [5.42, 0.688, 4.42], [5.401, 4.69, 7.856], [7.075, 9.671, 7.571], [2.375, 4.966, 5.94]]}}, "run_times": ["a learned potential's quench at 7 K/ps in LAMMPS, 4 melts to a run, 4 runs (399 to 402 atoms): 3,242 to 3,300 s each on 4 vCPUs (AMD EPYC).", "a learned potential's quench of 6 small cells in LAMMPS (82 atoms): 191 s on 4 vCPUs (AMD EPYC).", "r²SCAN relaxation, 6 runs (79 to 82 atoms): 39 to 62 s each on 16 vCPUs (Intel Xeon).", "r²SCAN single point, 6 runs (79 to 82 atoms): 6 to 14 s each on 16 vCPUs (Intel Xeon).", "HSE06 single point, 6 runs (79 to 82 atoms): 13 to 42 s each on 16 vCPUs (AMD EPYC, Intel Xeon)."]}